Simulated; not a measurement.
{"material": "P6₃/mmc C(0001) on R-3m NaInS₂(10-14)", "family": "metals on semiconductors and insulators", "design": {"substrate": "NaInS2", "film": "C P6_3/mmc", "fit": 1}, "method": "One abrupt interface between two stoichiometric slabs in vacuum, at 0 K, with the film strained to the substrate. Indices are on the axes of each space group's standard setting. Each crystal was relaxed beforehand in r²SCAN+rVV10 in VASP. The learned potential PET-MAD ranked its faces and endings, and with D3 chose the arrangement, and but for magnetic metals and some other magnets set the film's thinning and inner displacements and each slab's far face, which DFT holds as they are. r²SCAN+rVV10 in our DFT code (PAW, 480 eV, dipole correction) relaxed up to 6 Å on each side of the interface, and the same atoms of each slab alone, for up to three pairs of endings. The values are those of the pair with the highest work of separation less the cost of its two cuts, which is the potential's less what the bare slabs gain in DFT. Band edges are those of the unstrained bulk crystals in HSE06, plus any spin–orbit shift from r²SCAN in VASP, lined up by the atoms' potentials in each slab's middle, and followed to the interface along any field there.", "check_against_measurements": {"summary": "The barriers were compared with published measurements on 249 pairs, whatever face was measured and with a pair's two barriers related by its measured gap, and were 0.45 eV off for electrons and 0.53 for holes (root mean square), with the largest misses on wide gaps. Their differences between two substrates under one metal beat predicting none, though for electrons only narrowly without the gaps of over 5 eV, but those between two metals on one substrate didn't: they were 0.44 eV off against 0.38, though 70% of those measured at 0.2 eV or more had the right sign. The works were compared with those of 62 pairs, mostly from liquid drops on ceramics or glass and then raised by 28% (the median by which the solid metals' calculated surface energies exceed their liquids' measured surface tensions), and were 0.76 J/m² too high on average, most of all on nitrides, SiC and diamond, and their differences were worse than predicting none (1.04 against 0.54 J/m²). The dipole is unchecked. Where two metals' barriers were calculated to differ by 0.65 eV or more, the measured difference was typically a third of that, so a ranking of metals is the calculation's, and may not hold in real contacts. The 25 electron barriers that were calculated at 0.6 eV or less, with 1.5 eV or more for holes, were 0.5 eV too low on average. About a fifth of the library was added after this comparison: most of its magnets, ordered alloys and semimetals, every crystal of over 24 atoms, and those with Pr, Nd or a noble gas. Eleven electron barriers with those metals, seven of them Cr's, were then 0.77 eV off, or 0.43 without Cr on BN, which was 2.2 eV too low. Three more were stopped unfinished.", "properties": {"electron barrier": {"bar": "missed, with an error in a change of substrate of 0.63 eV, against a bar of 0.40 and 1.31 for predicting no change", "least_change_taken_as_resolved": "0.65 eV"}, "hole barrier": {"bar": "missed, with an error in a change of substrate of 0.80 eV, against a bar of 0.40 and 1.71 for predicting no change", "least_change_taken_as_resolved": "0.8 eV"}}, "failed": {"a barrier's change between two metals on one substrate": "an error of 0.44 eV, against a bar of 0.40 and 0.38 for predicting no change", "work of separation": "an error in a change of 1.04 J/m², against a bar of 0.45 and 0.54 for predicting no change"}}, "known_limit": "Against measurements of liquid metals on crystals with a gap, this method's works of separation did worse than predicting no change. They are those of ideal, clean faces, and can be many times the measured ones, above all on diamond, SiC and nitrides. Our DFT code often warns that a k-mesh, which is shifted off Γ, lacks the crystal's symmetry. For 107 bulk crystals with that warning, the HSE06 gaps were within 0.1 eV of VASP's. Its effect on the slabs is untested.", "warnings": ["Nothing tests how far the two crystals would react in time, or whether this interface could be grown. Other faces, endings or oxygen contents can give very different values."], "caution": "Some of these results are doubtful; see the notes after them.", "substrate": {"formula": "NaInS2", "space_group": "R-3m", "lattice_lengths_A": [3.808, 3.808, 19.697], "face": "(10-14)", "cells_in_the_ending": 1, "outer_planes_before_relaxing": "NaInS₂, NaInS₂ at 2.8 Å", "on_the_relaxed_bare_face": "each element's outermost atom lies at a depth of 0.0 Å for S, 0.2 Å for Na and 0.4 Å for In", "hse06_gap_eV": 2.8, "r2scan_rvv10_gap_without_spin_orbit_coupling_eV": 2.29, "spin_orbit_coupling_included": true, "bare_ionisation_energy_eV": 6.07, "bare_electron_affinity_eV": 3.27}, "film": {"formula": "C", "space_group": "P6_3/mmc", "lattice_lengths_A": [2.456, 2.456, 6.64], "face": "(0001)", "cells_in_the_ending": 1, "outer_planes_before_relaxing": "C₂, C₂ at 3.3 Å", "note": "The lattice lengths are the unstrained crystal's, and the bare levels the strained film's.", "bare_work_function_eV": 4.36}, "fit": "17 cells of C(0001) on 3 of NaInS₂(10-14), with [7-5-20] along [3-2-1-1], in 90.3 Å² and 220 atoms; the film is strained by +2.7% and −1.0% in the plane and +0.3% along its normal", "values": {"electron_barrier_eV": 1.43, "hole_barrier_eV": 1.37, "work_of_separation_J_per_m2": 0.3, "shortest_distance_across_A": 3.48, "interface_dipole_eV": -0.34}, "standard_errors": {"electron_barrier_eV": 0.16, "hole_barrier_eV": 0.16, "interface_dipole_eV": 0.16}, "definitions": {"electron_barrier_eV": "The substrate's conduction edge less the Fermi level.", "hole_barrier_eV": "The Fermi level less the substrate's valence edge.", "work_of_separation_J_per_m2": "The energy to part the interface into two relaxed slabs, with the film still strained.", "shortest_distance_across_A": "The shortest distance between an atom of the substrate and one of the film.", "interface_dipole_eV": "How far joining raises the film's levels against the substrate's, from where a common vacuum level puts them.", "standard_errors": "Rough allowances for tied endings, a field in a slab, charge in r²SCAN's bands or a semimetal's gap on the k-mesh. They aren't statistical, and leave out the method's own error."}, "search": ["the learned potential PET-MAD, with D3's dispersion, relaxed 32 placings, and has a work of separation of 0.17 J/m² for this one", "NaInS₂ ends, before relaxing and in one cell of its face, in NaInS₂, NaInS₂ at 2.8 Å", "C ends, before relaxing and in one cell of its face, in C₂, C₂ at 3.3 Å"], "other_endings": [], "bonding": "shortest distance across 3.48 Å (C–S, the film's atom first); contacts within 1.17 times their covalent radii and 0.7 Å of both atoms' shortest: none", "structure": {"cell_A": [[3.808, 7.902, 0.0], [-7.615, 7.902, 0.0], [0.0, 0.0, 44.8]], "symbols": "S Na In S S Na In S S Na In S S Na In S S Na In S S Na In S S Na In S S Na In S S Na In S S Na In S S Na In S S Na In S S Na In S S Na In S S Na In S S Na In S S Na In S S Na In S S Na In S S Na In S S Na In S C C C C C C C C C C C C C C C C C C C C C C C C C C C C C C C C C C C C C C C C C C C C C C C C C C C C C C C C C C C C C C C C C C C C C C C C C C C C C C C C C C C C C C C C C C C C C C C C C C C C C C C C C C C C C C C C C C C C C C C C C C C C C C C C C C C C C C C C", "substrate_atoms": 84, "positions_from_the_learned_potential_A": [[-5.71, 6.94, 7.02], [-3.8, 4.76, 7.18], [0.0, 8.6, 7.45], [-1.91, 10.46, 7.32], [0.0, 8.74, 9.99], [-5.71, 6.6, 9.93], [-1.9, 10.59, 9.96], [-3.81, 4.49, 10.06], [-1.9, 10.59, 12.62], [0.0, 8.46, 12.72], [-3.81, 4.51, 12.72], [-5.71, 6.34, 12.82], [-3.81, 4.52, 15.36], [-1.9, 10.3, 15.46], [-5.71, 6.35, 15.46], [0.0, 8.18, 15.56], [-5.71, 6.36, 18.1], [-3.81, 4.23, 18.2], [0.0, 8.18, 18.2], [-1.9, 10.01, 18.3], [-0.0, 8.21, 20.87], [-5.71, 6.1, 20.99], [-1.91, 10.02, 20.96], [-3.81, 3.96, 20.93], [-1.91, 10.16, 23.64], [-3.81, 7.95, 23.71], [-3.81, 12.0, 23.47], [-1.91, 13.67, 23.88], [1.91, 6.94, 7.02], [-3.8, 12.67, 7.18], [-3.8, 8.6, 7.45], [-5.71, 10.46, 7.32], [-3.81, 8.74, 9.99], [1.9, 6.6, 9.93], [-5.71, 10.59, 9.96], [-3.81, 12.39, 10.06], [-5.71, 10.59, 12.62], [-3.81, 8.46, 12.72], [-3.81, 12.42, 12.72], [1.9, 6.34, 12.82], [-3.81, 12.42, 15.36], [-5.71, 10.3, 15.46], [1.9, 6.35, 15.46], [-3.81, 8.18, 15.56], [1.9, 6.36, 18.1], [-3.81, 12.13, 18.2], [-3.81, 8.18, 18.2], [-5.71, 10.01, 18.3], [-3.81, 8.21, 20.87], [1.9, 6.1, 20.99], [-5.71, 10.02, 20.96], [-3.81, 11.86, 20.94], [-5.72, 10.15, 23.63], [-0.0, 0.05, 23.72], [-0.0, 4.1, 23.47], [1.9, 5.75, 23.89], [-1.9, 6.94, 7.02], [0.0, 4.76, 7.18], [0.0, 0.69, 7.45], [-1.91, 2.56, 7.32], [0.0, 0.84, 9.99], [-1.9, 6.6, 9.93], [-1.9, 2.69, 9.96], [-0.0, 4.49, 10.06], [-1.9, 2.69, 12.62], [-0.0, 0.56, 12.72], [-0.0, 4.51, 12.72], [-1.9, 6.34, 12.82], [-0.0, 4.52, 15.36], [-1.9, 2.4, 15.46], [-1.9, 6.35, 15.46], [-0.0, 0.27, 15.56], [-1.9, 6.36, 18.1], [0.0, 4.23, 18.2], [-0.0, 0.28, 18.2], [-1.9, 2.11, 18.3], [-0.0, 0.31, 20.87], [-1.9, 6.1, 20.99], [-1.91, 2.12, 20.96], [-0.0, 3.96, 20.94], [-1.91, 2.26, 23.63], [-0.0, 7.94, 23.72], [-3.81, 4.11, 23.46], [-1.91, 5.76, 23.88], [-3.87, 13.77, 37.78], [-3.65, 15.17, 37.78], [-3.83, 13.73, 34.26], [2.67, 6.76, 34.26], [-3.86, 13.78, 30.78], [-3.64, 15.18, 30.78], [-3.85, 13.73, 27.35], [2.65, 6.76, 27.35], [2.85, 8.19, 37.78], [-0.74, 1.69, 37.78], [2.89, 8.15, 34.26], [1.77, 9.08, 34.26], [2.85, 8.2, 30.77], [-0.73, 1.7, 30.77], [2.87, 8.15, 27.33], [1.75, 9.08, 27.33], [0.61, 2.15, 37.78], [0.83, 3.55, 37.78], [0.65, 2.11, 34.26], [-0.47, 3.04, 34.26], [0.62, 2.16, 30.78], [0.84, 3.56, 30.78], [0.63, 2.12, 27.33], [-0.49, 3.04, 27.34], [-5.44, 11.91, 37.78], [2.4, 5.41, 37.78], [-5.4, 11.87, 34.26], [1.1, 4.9, 34.26], [-5.43, 11.92, 30.78], [2.41, 5.42, 30.78], [-5.42, 11.87, 27.34], [1.08, 4.9, 27.35], [-1.86, 2.61, 37.78], [-1.63, 4.01, 37.78], [-1.82, 2.58, 34.26], [-2.93, 3.5, 34.26], [-1.85, 2.62, 30.78], [-1.63, 4.02, 30.78], [-1.84, 2.58, 27.33], [-2.95, 3.51, 27.34], [-0.29, 4.47, 37.78], [-0.07, 5.87, 37.78], [-0.25, 4.44, 34.26], [-1.37, 5.36, 34.26], [-0.28, 4.48, 30.78], [-0.06, 5.88, 30.78], [-0.27, 4.44, 27.35], [-1.39, 5.36, 27.36], [1.28, 6.33, 37.78], [1.5, 7.73, 37.78], [1.32, 6.3, 34.26], [0.2, 7.22, 34.26], [1.29, 6.34, 30.78], [1.51, 7.74, 30.78], [1.3, 6.29, 27.35], [0.19, 7.22, 27.34], [-0.51, 10.98, 37.78], [-4.1, 4.48, 37.78], [-0.47, 10.94, 34.26], [-1.59, 11.87, 34.26], [-0.51, 10.99, 30.78], [-4.09, 4.49, 30.78], [-0.49, 10.95, 27.33], [-1.61, 11.87, 27.34], [-2.75, 4.94, 37.78], [-2.53, 6.34, 37.78], [-2.71, 4.9, 34.26], [-3.83, 5.83, 34.26], [-2.75, 4.95, 30.78], [-2.52, 6.34, 30.78], [-2.73, 4.9, 27.35], [-3.85, 5.83, 27.35], [-1.18, 6.8, 37.78], [-0.96, 8.2, 37.78], [-1.14, 6.76, 34.26], [-2.26, 7.69, 34.26], [-1.18, 6.8, 30.77], [-0.96, 8.2, 30.77], [-1.16, 6.76, 27.35], [-2.28, 7.69, 27.34], [0.38, 8.66, 37.78], [0.61, 10.06, 37.78], [0.42, 8.62, 34.26], [-0.69, 9.54, 34.26], [0.39, 8.67, 30.77], [0.61, 10.06, 30.77], [0.41, 8.62, 27.33], [-0.71, 9.55, 27.33], [-1.41, 13.3, 37.78], [-4.99, 6.8, 37.78], [-1.37, 13.27, 34.26], [-2.49, 14.19, 34.26], [-5.21, 5.41, 30.78], [-4.99, 6.81, 30.78], [-1.39, 13.27, 27.35], [-2.5, 14.19, 27.35], [-3.65, 7.26, 37.78], [-3.43, 8.66, 37.78], [-3.61, 7.23, 34.26], [-4.73, 8.15, 34.26], [-3.64, 7.27, 30.78], [-3.42, 8.67, 30.77], [-3.63, 7.23, 27.33], [-4.74, 8.15, 27.33], [-2.08, 9.12, 37.78], [-1.86, 10.52, 37.78], [-2.04, 9.08, 34.26], [-3.16, 10.01, 34.26], [-2.07, 9.13, 30.77], [-1.86, 10.53, 30.78], [-2.06, 9.09, 27.33], [-3.18, 10.01, 27.32], [-6.11, 7.73, 37.78], [-5.89, 9.13, 37.78], [-6.07, 7.69, 34.26], [-7.19, 8.62, 34.26], [-6.11, 7.73, 30.78], [-5.88, 9.13, 30.77], [-6.09, 7.69, 27.34], [-7.21, 8.62, 27.33], [-4.54, 9.59, 37.78], [-4.32, 10.98, 37.78], [-4.5, 9.55, 34.26], [-5.62, 10.47, 34.26], [-4.54, 9.59, 30.78], [-4.32, 10.99, 30.78], [-4.52, 9.55, 27.32], [-5.64, 10.48, 27.33], [-2.98, 11.45, 37.78], [-2.75, 12.84, 37.78], [-2.94, 11.41, 34.26], [-4.05, 12.33, 34.26], [-2.97, 11.45, 30.78], [-2.75, 12.85, 30.78], [-2.95, 11.41, 27.33], [-4.07, 12.34, 27.33]], "relaxed_positions_A": [[-5.71, 6.94, 7.02], [-3.8, 4.76, 7.18], [0.0, 8.6, 7.45], [-1.91, 10.46, 7.32], [0.0, 8.74, 9.99], [-5.71, 6.6, 9.93], [-1.9, 10.59, 9.96], [-3.81, 4.49, 10.06], [-1.9, 10.59, 12.62], [0.0, 8.46, 12.72], [-3.81, 4.51, 12.72], [-5.71, 6.34, 12.82], [-3.81, 4.52, 15.36], [-1.9, 10.3, 15.46], [-5.71, 6.35, 15.46], [0.0, 8.18, 15.56], [-5.71, 6.36, 18.1], [-3.81, 4.23, 18.2], [0.0, 8.18, 18.2], [-1.9, 10.01, 18.3], [0.0, 8.2, 20.88], [-5.71, 6.09, 21.01], [-1.9, 10.0, 20.97], [-3.81, 3.95, 20.95], [-1.9, 10.13, 23.64], [-3.81, 7.93, 23.83], [-3.81, 11.98, 23.5], [-1.9, 13.64, 23.89], [1.91, 6.94, 7.02], [-3.8, 12.67, 7.18], [-3.8, 8.6, 7.45], [-5.71, 10.46, 7.32], [-3.81, 8.74, 9.99], [1.9, 6.6, 9.93], [-5.71, 10.59, 9.96], [-3.81, 12.39, 10.06], [-5.71, 10.59, 12.62], [-3.81, 8.46, 12.72], [-3.81, 12.42, 12.72], [1.9, 6.34, 12.82], [-3.81, 12.42, 15.36], [-5.71, 10.3, 15.46], [1.9, 6.35, 15.46], [-3.81, 8.18, 15.56], [1.9, 6.36, 18.1], [-3.81, 12.13, 18.2], [-3.81, 8.18, 18.2], [-5.71, 10.01, 18.3], [-3.81, 8.2, 20.89], [1.9, 6.09, 21.01], [-5.71, 10.0, 20.97], [-3.81, 11.85, 20.95], [-5.71, 10.13, 23.64], [0.0, 0.03, 23.82], [-0.0, 4.08, 23.49], [1.9, 5.75, 23.88], [-1.9, 6.94, 7.02], [0.0, 4.76, 7.18], [0.0, 0.69, 7.45], [-1.91, 2.56, 7.32], [0.0, 0.84, 9.99], [-1.9, 6.6, 9.93], [-1.9, 2.69, 9.96], [0.0, 4.49, 10.06], [-1.9, 2.69, 12.62], [0.0, 0.56, 12.72], [0.0, 4.51, 12.72], [-1.9, 6.34, 12.82], [0.0, 4.52, 15.36], [-1.9, 2.4, 15.46], [-1.9, 6.35, 15.46], [0.0, 0.27, 15.56], [-1.9, 6.36, 18.1], [0.0, 4.23, 18.2], [0.0, 0.28, 18.2], [-1.9, 2.11, 18.3], [0.0, 0.3, 20.89], [-1.91, 6.09, 21.01], [-1.9, 2.1, 20.97], [0.0, 3.95, 20.95], [-1.9, 2.23, 23.64], [-0.0, 7.93, 23.82], [-3.81, 4.07, 23.49], [-1.91, 5.75, 23.88], [-3.99, 13.84, 37.52], [-3.77, 15.24, 37.52], [-3.96, 13.81, 33.99], [2.54, 6.83, 33.99], [-3.82, 13.81, 30.66], [-3.6, 15.21, 30.66], [-3.89, 13.73, 27.31], [2.61, 6.75, 27.3], [2.72, 8.27, 37.52], [-0.86, 1.76, 37.52], [2.76, 8.23, 33.99], [1.65, 9.15, 33.99], [2.9, 8.23, 30.66], [-0.69, 1.73, 30.66], [2.82, 8.15, 27.29], [1.71, 9.08, 27.29], [0.48, 2.22, 37.52], [0.71, 3.62, 37.52], [0.52, 2.19, 33.99], [-0.59, 3.11, 33.99], [0.67, 2.19, 30.66], [0.88, 3.59, 30.66], [0.59, 2.11, 27.29], [-0.53, 3.04, 27.29], [-5.56, 11.98, 37.52], [2.27, 5.48, 37.52], [-5.52, 11.95, 33.99], [0.97, 4.97, 33.99], [-5.39, 11.95, 30.66], [2.45, 5.45, 30.66], [-5.46, 11.87, 27.3], [1.04, 4.9, 27.31], [-1.98, 2.69, 37.52], [-1.76, 4.09, 37.52], [-1.94, 2.65, 33.99], [-3.06, 3.58, 33.99], [-1.8, 2.65, 30.66], [-1.59, 4.05, 30.66], [-1.88, 2.58, 27.29], [-2.99, 3.5, 27.3], [-0.41, 4.55, 37.52], [-0.19, 5.95, 37.52], [-0.37, 4.51, 33.99], [-1.49, 5.44, 33.99], [-0.24, 4.51, 30.66], [-0.02, 5.91, 30.66], [-0.31, 4.44, 27.31], [-1.42, 5.36, 27.31], [1.16, 6.41, 37.52], [1.38, 7.81, 37.52], [1.2, 6.37, 33.99], [0.08, 7.29, 33.99], [1.33, 6.37, 30.66], [1.55, 7.77, 30.66], [1.26, 6.29, 27.31], [0.15, 7.22, 27.3], [-0.64, 11.05, 37.52], [-4.22, 4.55, 37.52], [-0.6, 11.02, 33.99], [-1.71, 11.94, 33.99], [-0.46, 11.02, 30.66], [-4.05, 4.52, 30.66], [-0.54, 10.94, 27.29], [-1.65, 11.87, 27.3], [-2.88, 5.01, 37.52], [-2.65, 6.41, 37.52], [-2.84, 4.98, 33.99], [-3.95, 5.9, 33.99], [-2.7, 4.98, 30.66], [-2.48, 6.38, 30.66], [-2.77, 4.9, 27.31], [-3.89, 5.82, 27.3], [-1.31, 6.87, 37.52], [-1.09, 8.27, 37.52], [-1.27, 6.83, 33.99], [-2.39, 7.76, 33.99], [-1.13, 6.84, 30.66], [-0.91, 8.24, 30.66], [-1.2, 6.76, 27.31], [-2.32, 7.68, 27.3], [0.26, 8.73, 37.52], [0.48, 10.13, 37.52], [0.3, 8.69, 33.99], [-0.82, 9.62, 33.99], [0.44, 8.7, 30.66], [0.66, 10.1, 30.66], [0.36, 8.62, 27.29], [-0.75, 9.54, 27.28], [-1.53, 13.38, 37.52], [-5.12, 6.88, 37.52], [-1.49, 13.34, 33.99], [-2.61, 14.27, 33.99], [-5.16, 5.44, 30.66], [-4.95, 6.84, 30.66], [-1.43, 13.27, 27.31], [-2.54, 14.19, 27.31], [-3.77, 7.34, 37.52], [-3.55, 8.74, 37.52], [-3.73, 7.3, 33.99], [-4.85, 8.22, 33.99], [-3.6, 7.3, 30.66], [-3.38, 8.7, 30.66], [-3.67, 7.22, 27.29], [-4.78, 8.15, 27.28], [-2.2, 9.2, 37.52], [-1.98, 10.59, 37.52], [-2.16, 9.16, 33.99], [-3.28, 10.08, 33.99], [-2.03, 9.16, 30.66], [-1.81, 10.56, 30.66], [-2.1, 9.08, 27.29], [-3.22, 10.01, 27.28], [-6.23, 7.8, 37.52], [-6.01, 9.2, 37.52], [-6.2, 7.76, 33.99], [-7.31, 8.69, 33.99], [-6.06, 7.77, 30.66], [-5.84, 9.17, 30.66], [-6.13, 7.69, 27.29], [-7.25, 8.61, 27.29], [-4.67, 9.66, 37.52], [-4.45, 11.06, 37.52], [-4.63, 9.62, 33.99], [-5.74, 10.55, 33.99], [-4.49, 9.63, 30.66], [-4.27, 11.03, 30.66], [-4.57, 9.55, 27.28], [-5.68, 10.48, 27.29], [-3.1, 11.52, 37.52], [-2.88, 12.92, 37.52], [-3.06, 11.48, 33.99], [-4.18, 12.41, 33.99], [-2.92, 11.49, 30.66], [-2.7, 12.89, 30.66], [-3.0, 11.41, 27.29], [-4.11, 12.33, 27.29]], "largest_force_eV_per_A": 0.131}, "notes_on_the_results": {"warnings": ["C has few states at its Fermi level, which its faces, strain or doping can therefore move, and it's calculated without spin–orbit coupling. On this k-mesh its slab shows a gap of 0.33 eV, within which that level is unsure, and the standard errors allow half of it."]}, "run_times": ["structure search with the learned potential PET-MAD and D3 (220 atoms): 1,217 s on 16 vCPUs (AMD EPYC).", "r²SCAN+rVV10 potentials and edges of a bulk crystal in our DFT code (4 atoms): 4 s on 16 vCPUs (AMD EPYC).", "HSE06 band edges of a bulk crystal in our DFT code (4 atoms): 7 s on 16 vCPUs (AMD EPYC).", "r²SCAN+rVV10 relaxation of a slab in our DFT code, 3 runs (84 to 220 atoms): 24 to 953 s each on 16 vCPUs (AMD EPYC, Intel Xeon).", "r²SCAN+rVV10 single point of a slab in our DFT code (220 atoms): 402 s on 60 vCPUs (Intel Xeon).", "r²SCAN+rVV10 single point of a slab in our DFT code, 2 runs (84 to 136 atoms): 133 to 212 s each on 16 vCPUs (Intel Xeon)."]}